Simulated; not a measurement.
{"material": "Pbcm CaNb₂O₄(010) on Pbca HfO₂(011)", "family": "junctions of semiconductors and insulators", "design": {"substrate": "HfO2 Pbca", "film": "CaNb2O4", "fit": 1}, "method": "One abrupt interface between two stoichiometric slabs in vacuum, at 0 K, with the film strained to the substrate. Indices are on the axes of each space group's standard setting. Each crystal was relaxed beforehand in r²SCAN+rVV10 in VASP. The learned potential PET-MAD ranked its faces and endings, and with D3 chose the arrangement, and but for magnetic metals and some other magnets set the film's thinning and inner displacements and each slab's far face, which DFT holds as they are. r²SCAN+rVV10 in our DFT code (PAW, 480 eV, dipole correction) relaxed up to 6 Å on each side of the interface, and the same atoms of each slab alone, for up to three pairs of endings. The values are those of the pair with the highest work of separation less the cost of its two cuts, which is the potential's less what the bare slabs gain in DFT. Band edges are those of the unstrained bulk crystals in HSE06, plus any spin–orbit shift from r²SCAN in VASP, lined up by the atoms' potentials in each slab's middle, and followed to the interface along any field there.", "check_against_measurements": {"summary": "The valence offsets were compared with published measurements on 103 pairs, whatever face was measured, and the conduction offsets on 40, many of them derived from measured gaps. They were 0.91 and 0.93 eV off (root mean square). Half of the valence offsets were within 0.38 eV, but 19 missed by over 1 eV, and the worst by 3.9 eV. Sorted afterwards, those with a face that is said to be made neutral by a partly filled plane, or with a warning of a field, did no better than predicting no change, and those with a gap of over 6 eV were about 1.2 eV off. The work and the dipole are unchecked. About a fifth of the library was added after this comparison: most of its magnets, ordered alloys and semimetals, every crystal of over 24 atoms, and those with Pr, Nd or a noble gas.", "properties": {"valence offset": {"bar": "missed, with a mean error in a change of 0.92 eV, against a bar of 0.35 and 1.76 for predicting no change", "least_change_taken_as_resolved": "0.95 eV"}, "conduction offset": {"bar": "missed, with a mean error in a change of 0.70 eV, against a bar of 0.35 and 1.42 for predicting no change", "least_change_taken_as_resolved": "0.95 eV"}}}, "warnings": ["Only those faces of CaNb₂O₄ that have small cells were tried, so it may have one of lower energy.", "Nothing tests how far the two crystals would react in time, or whether this interface could be grown. Other faces, endings or oxygen contents can give very different values."], "caution": "Some of these results are doubtful; see the notes after them.", "substrate": {"formula": "HfO2", "space_group": "Pbca", "lattice_lengths_A": [5.037, 9.968, 5.214], "face": "(011)", "cells_in_the_ending": 1, "outer_planes_before_relaxing": "HfO, HfO₂ at 0.4 Å, O₃ at 0.8 Å, HfO at 1.2 Å", "on_the_relaxed_bare_face": "each element's outermost atom lies at a depth of 0.0 Å for O and 0.7 Å for Hf", "hse06_gap_eV": 6.01, "r2scan_rvv10_gap_without_spin_orbit_coupling_eV": 4.88, "spin_orbit_coupling_included": true, "bare_ionisation_energy_eV": 7.67, "bare_electron_affinity_eV": 1.66}, "film": {"formula": "CaNb2O4", "space_group": "Pbcm", "lattice_lengths_A": [5.048, 11.88, 5.831], "face": "(010)", "cells_in_the_ending": 1, "outer_planes_before_relaxing": "Ca, O₄ at 1.7 Å, Nb₄ at 3.0 Å (the cut goes through a plane of Ca₂, and leaves it partly filled, with Ca)", "on_the_relaxed_bare_face": "each element's outermost atom lies at a depth of 0.0 Å for Ca, 1.4 Å for O and 2.7 Å for Nb", "note": "The lattice lengths are the unstrained crystal's, and the bare levels the strained film's.", "hse06_gap_eV": 2.09, "r2scan_rvv10_gap_without_spin_orbit_coupling_eV": 1.5, "spin_orbit_coupling_included": true, "bare_ionisation_energy_eV": 2.43, "bare_electron_affinity_eV": 0.34}, "fit": "2 cells of CaNb₂O₄(010) on 1 of HfO₂(011), with [100] along [100], in 56.7 Å² and 208 atoms; the film is strained by −0.2% and −3.5% in the plane and +0.7% along its normal", "values": {"valence_offset_eV": 4.1, "conduction_offset_eV": 0.18, "work_of_separation_J_per_m2": 2.03, "shortest_distance_across_A": 2.16, "interface_dipole_eV": -1.14, "alignment": "staggered (type II), with the lower conduction edge in HfO₂ and the higher valence edge in CaNb₂O₄"}, "standard_errors": {}, "definitions": {"valence_offset_eV": "The film's valence edge less the substrate's.", "conduction_offset_eV": "The film's conduction edge less the substrate's.", "work_of_separation_J_per_m2": "The energy to part the interface into two relaxed slabs, with the film still strained.", "shortest_distance_across_A": "The shortest distance between an atom of the substrate and one of the film.", "interface_dipole_eV": "How far joining raises the film's levels against the substrate's, from where a common vacuum level puts them."}, "search": ["the learned potential PET-MAD, with D3's dispersion, relaxed 32 placings of 2 pairs of endings, and has a work of separation of 2.31 J/m² for this one", "HfO₂ ends, before relaxing and in one cell of its face, in HfO, HfO₂ at 0.4 Å, O₃ at 0.8 Å, HfO at 1.2 Å", "CaNb₂O₄ ends, before relaxing and in one cell of its face, in Ca, O₄ at 1.7 Å, Nb₄ at 3.0 Å (the cut goes through a plane of Ca₂, and leaves it partly filled, with Ca)"], "other_endings": ["in the same DFT with CaNb₂O₄ ending in Ca, O₄ at 1.6 Å, Nb₄ at 2.9 Å (the cut goes through a plane of Ca₂, and leaves it partly filled, with Ca), which ranks 0.41 J/m² behind: valence offset +4.81 eV, conduction offset +0.89 eV, dipole −0.69 eV and work of separation 1.49 J/m², with a bare ionisation energy of 2.17 eV for CaNb₂O₄ and O–Hf nearest across (its joined cell's furthest atom, of O, moved 0.46 Å; less sure, for states deep in a bare slab's gap)"], "bonding": "shortest distance across 2.16 Å (Ca–O, the film's atom first); contacts within 1.17 times their covalent radii and 0.7 Å of both atoms' shortest: Ca–O 12.4 per nm² at 2.16–2.61 Å, O–Hf 7.1 per nm² at 2.22–2.76 Å", "structure": {"cell_A": [[5.037, 0.0, 0.0], [0.0, 11.249, 0.0], [0.0, 0.0, 56.0]], "symbols": "Hf O Hf O O O O O O Hf O Hf Hf O Hf O O O O O O Hf O Hf Hf O Hf O O O O O O Hf O Hf Hf O Hf O O O O O O Hf O Hf Hf O Hf O O O O O O Hf O Hf Hf O Hf O O O O O O Hf O Hf Hf O Hf O O O O O O Hf O Hf Hf O Hf O O O O O O Hf O Hf Ca O O O O Nb Nb Nb Nb O O O O Ca Ca O O O O Nb Nb Nb Nb O O O O Ca Ca O O O O Nb Nb Nb Nb O O O O Ca Ca O O O O Nb Nb Nb Nb O O O O Ca Ca O O O O Nb Nb Nb Nb O O O O Ca Ca O O O O Nb Nb Nb Nb O O O O Ca Ca O O O O Nb Nb Nb Nb O O O O Ca Ca O O O O Nb Nb Nb Nb O O O O Ca", "substrate_atoms": 96, "positions_from_the_learned_potential_A": [[4.28, 10.66, 7.64], [0.53, 0.67, 6.85], [1.38, 4.96, 7.56], [2.39, 6.56, 6.99], [2.56, 3.29, 7.64], [0.1, 3.3, 7.76], [2.68, 9.3, 7.93], [0.12, 8.84, 7.79], [4.64, 5.66, 8.2], [3.68, 7.47, 8.24], [3.07, 0.69, 8.56], [1.3, 1.78, 8.34], [3.85, 3.84, 9.23], [2.06, 5.07, 9.39], [1.35, 9.25, 9.54], [0.37, 11.08, 9.33], [0.03, 7.66, 10.0], [2.56, 7.58, 10.02], [0.06, 2.3, 10.1], [2.56, 2.43, 10.27], [3.1, 10.03, 10.53], [3.75, 0.72, 10.58], [4.47, 5.0, 10.86], [1.21, 6.14, 10.93], [3.83, 8.39, 11.62], [0.64, 9.46, 11.61], [1.23, 2.57, 11.93], [1.88, 4.49, 12.05], [2.51, 0.84, 12.25], [5.02, 0.79, 12.36], [2.51, 6.88, 12.47], [5.02, 6.82, 12.57], [4.37, 3.17, 12.79], [3.75, 5.11, 12.87], [3.18, 9.52, 13.17], [1.29, 10.56, 13.2], [3.75, 1.52, 13.94], [1.86, 2.56, 13.96], [1.29, 6.97, 14.26], [0.66, 8.91, 14.34], [0.01, 5.26, 14.56], [2.53, 5.2, 14.67], [0.01, 0.05, 14.78], [2.53, 11.24, 14.88], [3.18, 7.59, 15.1], [3.81, 9.52, 15.18], [4.37, 2.69, 15.48], [1.23, 3.73, 15.51], [3.81, 5.94, 16.25], [0.66, 6.98, 16.27], [1.23, 0.14, 16.57], [1.86, 2.08, 16.65], [2.51, 9.67, 16.87], [5.02, 9.62, 16.98], [2.51, 4.47, 17.09], [5.02, 4.41, 17.19], [4.37, 0.75, 17.41], [3.75, 2.69, 17.49], [3.18, 7.11, 17.79], [1.29, 8.15, 17.82], [3.75, 10.35, 18.56], [1.86, 0.14, 18.58], [1.29, 4.56, 18.88], [0.66, 6.49, 18.96], [0.01, 2.84, 19.18], [2.53, 2.78, 19.29], [0.01, 8.88, 19.4], [2.56, 8.8, 19.53], [3.14, 5.18, 19.76], [3.82, 7.07, 19.77], [4.38, 0.23, 20.14], [1.19, 1.32, 20.06], [3.78, 3.57, 20.88], [0.57, 4.63, 20.96], [1.28, 8.9, 21.12], [1.9, 10.85, 21.28], [2.51, 7.2, 21.53], [5.02, 7.3, 21.63], [2.45, 2.06, 21.67], [5.0, 2.05, 21.74], [4.64, 9.8, 22.32], [3.68, 0.42, 22.09], [2.99, 4.53, 22.53], [1.27, 5.7, 22.54], [3.76, 7.81, 23.24], [1.96, 8.87, 23.29], [1.36, 2.29, 23.4], [0.41, 4.01, 23.8], [4.92, 0.85, 23.9], [2.35, 0.38, 23.79], [4.99, 6.37, 24.01], [2.56, 6.35, 24.23], [2.84, 2.93, 24.64], [3.76, 4.7, 24.72], [4.54, 9.0, 24.74], [0.76, 10.28, 23.96], [3.54, 3.51, 49.15], [4.41, 2.15, 47.62], [4.41, 4.87, 47.62], [1.92, 0.69, 47.62], [1.94, 3.5, 47.62], [3.57, 0.69, 46.38], [1.07, 4.92, 46.36], [1.07, 2.09, 46.36], [3.57, 3.5, 46.24], [1.92, 0.69, 45.07], [1.88, 3.51, 45.02], [4.43, 2.06, 44.98], [4.43, 10.57, 44.98], [0.34, 3.51, 43.39], [3.4, 0.69, 43.31], [4.35, 2.12, 41.7], [4.35, 4.89, 41.71], [1.82, 0.69, 41.68], [1.8, 3.51, 41.64], [0.16, 0.69, 40.4], [2.66, 4.91, 40.36], [2.66, 2.1, 40.36], [0.16, 3.51, 40.32], [1.8, 0.69, 39.08], [1.82, 3.51, 39.04], [4.35, 2.08, 39.01], [4.35, 10.56, 39.01], [3.4, 3.51, 37.4], [0.34, 0.69, 37.33], [4.42, 2.12, 35.72], [4.42, 4.89, 35.72], [1.91, 0.69, 35.69], [1.93, 3.51, 35.65], [3.58, 0.69, 34.41], [1.07, 4.91, 34.37], [1.07, 2.1, 34.37], [3.58, 3.51, 34.33], [1.93, 0.69, 33.09], [1.91, 3.51, 33.06], [4.42, 2.08, 33.03], [4.42, 10.56, 33.03], [0.34, 3.51, 31.42], [3.4, 0.69, 31.34], [4.36, 2.16, 29.78], [4.36, 4.9, 29.73], [1.82, 0.69, 29.76], [1.81, 3.55, 29.71], [0.17, 0.71, 28.48], [2.68, 4.9, 28.38], [2.66, 2.13, 28.47], [0.17, 3.53, 28.35], [1.8, 0.71, 27.16], [1.84, 3.5, 27.16], [4.35, 2.11, 27.2], [4.35, 10.6, 27.15], [3.46, 0.91, 25.65], [3.54, 9.14, 49.15], [4.41, 7.77, 47.62], [4.41, 10.49, 47.62], [1.92, 6.32, 47.62], [1.94, 9.13, 47.62], [3.57, 6.32, 46.38], [1.07, 10.55, 46.36], [1.07, 7.71, 46.36], [3.57, 9.13, 46.24], [1.92, 6.32, 45.07], [1.88, 9.13, 45.02], [4.43, 7.69, 44.98], [4.43, 4.95, 44.98], [0.34, 9.13, 43.39], [3.4, 6.32, 43.31], [4.35, 7.75, 41.7], [4.35, 10.52, 41.71], [1.82, 6.32, 41.68], [1.8, 9.13, 41.64], [0.16, 6.32, 40.4], [2.66, 10.54, 40.36], [2.66, 7.72, 40.36], [0.16, 9.13, 40.32], [1.8, 6.32, 39.08], [1.82, 9.13, 39.04], [4.35, 7.7, 39.01], [4.35, 4.94, 39.01], [3.4, 9.13, 37.4], [0.34, 6.32, 37.33], [4.42, 7.75, 35.72], [4.42, 10.52, 35.72], [1.91, 6.32, 35.69], [1.93, 9.13, 35.65], [3.58, 6.32, 34.41], [1.07, 10.54, 34.37], [1.07, 7.72, 34.37], [3.58, 9.13, 34.33], [1.93, 6.32, 33.09], [1.91, 9.13, 33.06], [4.42, 7.7, 33.03], [4.42, 4.94, 33.03], [0.34, 9.13, 31.42], [3.4, 6.32, 31.34], [4.36, 7.73, 29.75], [4.35, 10.52, 29.77], [1.83, 6.32, 29.7], [1.82, 9.13, 29.7], [0.16, 6.31, 28.4], [2.67, 10.54, 28.42], [2.69, 7.73, 28.4], [0.16, 9.14, 28.37], [1.84, 6.29, 27.15], [1.83, 9.15, 27.07], [4.36, 7.69, 27.14], [4.31, 4.91, 26.89], [1.1, 7.54, 25.56]], "relaxed_positions_A": [[4.28, 10.66, 7.64], [0.53, 0.67, 6.85], [1.38, 4.96, 7.56], [2.39, 6.56, 6.99], [2.56, 3.29, 7.64], [0.1, 3.3, 7.76], [2.68, 9.3, 7.93], [0.12, 8.84, 7.79], [4.64, 5.66, 8.2], [3.68, 7.47, 8.24], [3.07, 0.69, 8.56], [1.3, 1.78, 8.34], [3.85, 3.84, 9.23], [2.06, 5.07, 9.39], [1.35, 9.25, 9.54], [0.37, 11.08, 9.33], [0.03, 7.66, 10.0], [2.56, 7.58, 10.02], [0.06, 2.3, 10.1], [2.56, 2.43, 10.27], [3.1, 10.03, 10.53], [3.75, 0.72, 10.58], [4.47, 5.0, 10.86], [1.21, 6.14, 10.93], [3.83, 8.39, 11.62], [0.64, 9.46, 11.61], [1.23, 2.57, 11.93], [1.88, 4.49, 12.05], [2.51, 0.84, 12.25], [5.02, 0.79, 12.36], [2.51, 6.88, 12.47], [5.02, 6.82, 12.57], [4.37, 3.17, 12.79], [3.75, 5.11, 12.87], [3.18, 9.52, 13.17], [1.29, 10.56, 13.2], [3.75, 1.52, 13.94], [1.86, 2.56, 13.96], [1.29, 6.97, 14.26], [0.66, 8.91, 14.34], [0.01, 5.26, 14.56], [2.53, 5.2, 14.67], [0.01, 0.05, 14.78], [2.53, 11.24, 14.88], [3.18, 7.59, 15.1], [3.81, 9.52, 15.18], [4.37, 2.69, 15.48], [1.23, 3.73, 15.51], [3.81, 5.94, 16.25], [0.66, 6.98, 16.27], [1.23, 0.14, 16.57], [1.86, 2.08, 16.65], [2.51, 9.67, 16.87], [5.02, 9.62, 16.98], [2.51, 4.47, 17.09], [5.02, 4.41, 17.19], [4.37, 0.75, 17.41], [3.75, 2.69, 17.49], [3.18, 7.11, 17.79], [1.29, 8.15, 17.82], [3.75, 10.35, 18.56], [1.86, 0.14, 18.58], [1.29, 4.56, 18.88], [0.66, 6.49, 18.96], [0.01, 2.84, 19.18], [2.53, 2.78, 19.29], [0.01, 8.88, 19.4], [2.52, 8.82, 19.52], [3.16, 5.19, 19.74], [3.8, 7.12, 19.82], [4.36, 0.26, 20.1], [1.21, 1.3, 20.1], [3.79, 3.55, 20.89], [0.64, 4.55, 20.92], [1.21, 8.97, 21.21], [1.85, 10.89, 21.27], [2.47, 7.28, 21.54], [5.01, 7.22, 21.58], [2.5, 2.02, 21.68], [5.01, 1.99, 21.78], [4.38, 9.61, 22.03], [3.75, 0.26, 22.14], [3.07, 4.59, 22.43], [1.27, 5.69, 22.5], [3.73, 7.92, 23.2], [1.87, 8.96, 23.45], [1.36, 2.19, 23.37], [0.47, 3.98, 23.74], [5.09, 0.63, 23.92], [2.45, 0.31, 23.79], [4.93, 6.38, 23.89], [2.52, 6.31, 24.16], [2.9, 2.95, 24.46], [3.79, 4.72, 24.62], [4.59, 9.1, 24.6], [1.09, 10.31, 24.82], [3.63, 3.61, 48.96], [4.5, 2.24, 47.44], [4.5, 4.96, 47.43], [2.02, 0.79, 47.44], [2.03, 3.6, 47.44], [3.67, 0.79, 46.2], [1.16, 5.02, 46.17], [1.16, 2.19, 46.17], [3.66, 3.6, 46.05], [2.01, 0.79, 44.88], [1.98, 3.6, 44.83], [4.53, 2.16, 44.79], [4.53, 10.67, 44.79], [0.43, 3.6, 43.2], [3.49, 0.79, 43.13], [4.44, 2.22, 41.52], [4.44, 4.99, 41.52], [1.92, 0.79, 41.49], [1.9, 3.6, 41.45], [0.25, 0.79, 40.21], [2.76, 5.01, 40.17], [2.76, 2.2, 40.17], [0.25, 3.6, 40.13], [1.9, 0.79, 38.89], [1.92, 3.6, 38.85], [4.44, 2.17, 38.82], [4.44, 10.66, 38.82], [3.49, 3.6, 37.22], [0.43, 0.79, 37.14], [4.52, 2.22, 35.53], [4.52, 4.99, 35.54], [2.0, 0.79, 35.51], [2.02, 3.6, 35.47], [3.67, 0.79, 34.23], [1.17, 5.01, 34.19], [1.17, 2.2, 34.19], [3.67, 3.6, 34.15], [2.02, 0.79, 32.91], [2.01, 3.6, 32.87], [4.52, 2.18, 32.84], [4.52, 10.66, 32.84], [0.43, 3.6, 31.23], [3.49, 0.79, 31.16], [4.46, 2.22, 29.59], [4.46, 5.0, 29.58], [1.94, 0.76, 29.51], [1.91, 3.61, 29.54], [0.27, 0.81, 28.25], [2.77, 5.0, 28.24], [2.76, 2.22, 28.25], [0.27, 3.63, 28.19], [1.87, 0.78, 26.84], [1.94, 3.62, 26.98], [4.48, 2.25, 27.0], [4.51, 10.71, 26.83], [3.61, 1.1, 25.47], [3.63, 9.24, 48.96], [4.5, 7.87, 47.44], [4.5, 10.59, 47.43], [2.02, 6.41, 47.44], [2.03, 9.23, 47.44], [3.67, 6.42, 46.2], [1.16, 10.64, 46.17], [1.16, 7.81, 46.17], [3.66, 9.23, 46.05], [2.01, 6.42, 44.88], [1.98, 9.23, 44.83], [4.53, 7.79, 44.79], [4.53, 5.05, 44.79], [0.43, 9.23, 43.2], [3.49, 6.42, 43.13], [4.44, 7.84, 41.52], [4.44, 10.61, 41.52], [1.92, 6.42, 41.49], [1.9, 9.23, 41.45], [0.25, 6.42, 40.21], [2.76, 10.64, 40.17], [2.76, 7.82, 40.17], [0.25, 9.23, 40.13], [1.9, 6.42, 38.89], [1.92, 9.23, 38.85], [4.44, 7.8, 38.82], [4.44, 5.03, 38.82], [3.49, 9.23, 37.22], [0.43, 6.42, 37.14], [4.52, 7.84, 35.53], [4.52, 10.61, 35.54], [2.0, 6.42, 35.51], [2.02, 9.23, 35.47], [3.67, 6.42, 34.23], [1.17, 10.63, 34.19], [1.17, 7.82, 34.19], [3.67, 9.23, 34.15], [2.02, 6.42, 32.91], [2.01, 9.23, 32.87], [4.52, 7.8, 32.84], [4.52, 5.03, 32.84], [0.43, 9.23, 31.23], [3.49, 6.42, 31.16], [4.44, 7.86, 29.55], [4.44, 10.62, 29.53], [1.93, 6.45, 29.54], [1.9, 9.25, 29.44], [0.25, 6.42, 28.25], [2.77, 10.64, 28.14], [2.77, 7.83, 28.19], [0.23, 9.24, 28.14], [1.93, 6.38, 27.0], [1.85, 9.29, 26.64], [4.44, 7.77, 26.96], [4.4, 5.01, 26.74], [1.05, 7.43, 25.39]], "largest_force_eV_per_A": 0.04}, "notes_on_the_results": {"warnings": ["Alone, the slab of CaNb₂O₄ has states deep in its gap, as a face that isn't fully reconstructed does. Its bare levels, the dipole and the work may therefore be far from a real surface's, and so may the line-up where the crystals hardly bond.", "The joined cell has rearranged, moving an atom of Ca in CaNb₂O₄ by 1.9 Å, and another search could end elsewhere.", "Alone, the slab of CaNb₂O₄ has rearranged, moving an atom of Ca by 1.9 Å, much as in the joined cell. Its bare levels are that slab's, and the work is measured against it.", "Relaxation hadn't settled in the joined cell (0.04 eV/Å)."]}, "run_times": ["structure search with the learned potential PET-MAD and D3 (208 atoms): 549 s on 16 vCPUs (AMD EPYC).", "r²SCAN+rVV10 potentials and edges of a bulk crystal in our DFT code, 2 runs (24 to 28 atoms): 12 s each on 16 vCPUs (Intel Xeon).", "HSE06 band edges of a bulk crystal in our DFT code, 2 runs (24 to 28 atoms): 9 to 25 s each on 60 vCPUs (AMD EPYC).", "r²SCAN+rVV10 relaxation of a slab in our DFT code, 8 runs (112 to 208 atoms): 1,248 to 28,942 s each on 16 vCPUs (Intel Xeon).", "r²SCAN+rVV10 single point of a slab in our DFT code, 4 runs (112 to 208 atoms): 348 to 3,885 s each on 16 vCPUs (Intel Xeon).", "r²SCAN+rVV10 relaxation of a slab in our DFT code (96 atoms): 84 s on 16 vCPUs (AMD EPYC).", "r²SCAN+rVV10 single point of a slab in our DFT code (96 atoms): 43 s on 16 vCPUs (AMD EPYC)."]}